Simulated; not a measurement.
{"material": "Cmcm Hf₃AlN(001) on F-43m CdSe(110)", "family": "metals on semiconductors and insulators", "design": {"substrate": "CdSe F-43m", "film": "Hf3AlN", "fit": 1}, "method": "One abrupt interface between two stoichiometric slabs in vacuum, at 0 K, with the film strained to the substrate. Indices are on the axes of each space group's standard setting. Each crystal was relaxed beforehand in r²SCAN+rVV10 in VASP. The learned potential PET-MAD ranked its faces and endings, and with D3 chose the arrangement, and but for magnetic metals and some other magnets set the film's thinning and inner displacements and each slab's far face, which DFT holds as they are. r²SCAN+rVV10 in our DFT code (PAW, 480 eV, dipole correction) relaxed up to 6 Å on each side of the interface, and the same atoms of each slab alone, for up to three pairs of endings. The values are those of the pair with the highest work of separation less the cost of its two cuts, which is the potential's less what the bare slabs gain in DFT. Band edges are those of the unstrained bulk crystals in HSE06, plus any spin–orbit shift from r²SCAN in VASP, lined up by the atoms' potentials in each slab's middle, and followed to the interface along any field there.", "check_against_measurements": {"summary": "The barriers were compared with published measurements on 249 pairs, whatever face was measured and with a pair's two barriers related by its measured gap, and were 0.45 eV off for electrons and 0.53 for holes (root mean square), with the largest misses on wide gaps. Their differences between two substrates under one metal beat predicting none, though for electrons only narrowly without the gaps of over 5 eV, but those between two metals on one substrate didn't: they were 0.44 eV off against 0.38, though 70% of those measured at 0.2 eV or more had the right sign. The works were compared with those of 62 pairs, mostly from liquid drops on ceramics or glass and then raised by 28% (the median by which the solid metals' calculated surface energies exceed their liquids' measured surface tensions), and were 0.76 J/m² too high on average, most of all on nitrides, SiC and diamond, and their differences were worse than predicting none (1.04 against 0.54 J/m²). The dipole is unchecked. Where two metals' barriers were calculated to differ by 0.65 eV or more, the measured difference was typically a third of that, so a ranking of metals is the calculation's, and may not hold in real contacts. The 25 electron barriers that were calculated at 0.6 eV or less, with 1.5 eV or more for holes, were 0.5 eV too low on average. About a fifth of the library was added after this comparison: most of its magnets, ordered alloys and semimetals, every crystal of over 24 atoms, and those with Pr, Nd or a noble gas. Eleven electron barriers with those metals, seven of them Cr's, were then 0.77 eV off, or 0.43 without Cr on BN, which was 2.2 eV too low. Three more were stopped unfinished.", "properties": {"electron barrier": {"bar": "missed, with an error in a change of substrate of 0.63 eV, against a bar of 0.40 and 1.31 for predicting no change", "least_change_taken_as_resolved": "0.65 eV"}, "hole barrier": {"bar": "missed, with an error in a change of substrate of 0.80 eV, against a bar of 0.40 and 1.71 for predicting no change", "least_change_taken_as_resolved": "0.8 eV"}}, "failed": {"a barrier's change between two metals on one substrate": "an error of 0.44 eV, against a bar of 0.40 and 0.38 for predicting no change", "work of separation": "an error in a change of 1.04 J/m², against a bar of 0.45 and 0.54 for predicting no change"}}, "known_limit": "Against measurements of liquid metals on crystals with a gap, this method's works of separation did worse than predicting no change. They are those of ideal, clean faces, and can be many times the measured ones, above all on diamond, SiC and nitrides. Our DFT code often warns that a k-mesh, which is shifted off Γ, lacks the crystal's symmetry. For 107 bulk crystals with that warning, the HSE06 gaps were within 0.1 eV of VASP's. Its effect on the slabs is untested.", "warnings": ["Nothing tests how far the two crystals would react in time, or whether this interface could be grown. Other faces, endings or oxygen contents can give very different values."], "caution": "Some of these results are doubtful; see the notes after them.", "substrate": {"formula": "CdSe", "space_group": "F-43m", "lattice_lengths_A": [6.111, 6.111, 6.111], "face": "(110)", "cells_in_the_ending": 1, "outer_planes_before_relaxing": "CdSe, CdSe at 2.2 Å", "on_the_relaxed_bare_face": "each element's outermost atom lies at a depth of 0.0 Å for Se and 0.7 Å for Cd", "hse06_gap_eV": 1.39, "r2scan_rvv10_gap_without_spin_orbit_coupling_eV": 1.01, "spin_orbit_coupling_included": true, "bare_ionisation_energy_eV": 6.18, "bare_electron_affinity_eV": 4.79}, "film": {"formula": "Hf3AlN", "space_group": "Cmcm", "lattice_lengths_A": [3.295, 11.325, 8.834], "face": "(001)", "cells_in_the_ending": 1, "outer_planes_before_relaxing": "Hf, N at 0.4 Å, Hf at 0.7 Å, HfAl at 2.6 Å", "on_the_relaxed_bare_face": "each element's outermost atom lies at a depth of 0.0 Å for Hf, 0.2 Å for N and 2.5 Å for Al", "note": "The lattice lengths are the unstrained crystal's, and the bare levels the strained film's.", "bare_work_function_eV": 3.74}, "fit": "7 cells of Hf₃AlN(001) on 5 of CdSe(110), with [1-10] along [001], in 132.0 Å² and 215 atoms; the film is strained by +3.9% and −2.7% in the plane and −0.2% along its normal", "values": {"electron_barrier_eV": -0.13, "hole_barrier_eV": 1.52, "work_of_separation_J_per_m2": 1.83, "shortest_distance_across_A": 2.64, "interface_dipole_eV": -0.93}, "standard_errors": {"electron_barrier_eV": 0.2, "hole_barrier_eV": 0.2, "interface_dipole_eV": 0.2}, "definitions": {"electron_barrier_eV": "The substrate's conduction edge less the Fermi level.", "hole_barrier_eV": "The Fermi level less the substrate's valence edge.", "work_of_separation_J_per_m2": "The energy to part the interface into two relaxed slabs, with the film still strained.", "shortest_distance_across_A": "The shortest distance between an atom of the substrate and one of the film.", "interface_dipole_eV": "How far joining raises the film's levels against the substrate's, from where a common vacuum level puts them.", "standard_errors": "Rough allowances for tied endings, a field in a slab, charge in r²SCAN's bands or a semimetal's gap on the k-mesh. They aren't statistical, and leave out the method's own error."}, "search": ["the learned potential PET-MAD, with D3's dispersion, relaxed 32 placings of 2 pairs of endings, and has a work of separation of 1.98 J/m² for this one", "CdSe ends, before relaxing and in one cell of its face, in CdSe, CdSe at 2.2 Å", "Hf₃AlN ends, before relaxing and in one cell of its face, in Hf, N at 0.4 Å, Hf at 0.7 Å, HfAl at 2.6 Å"], "other_endings": ["in the same DFT with Hf₃AlN ending in HfAl, Hf at 1.8 Å, N at 2.2 Å, Hf at 2.6 Å, which ranks 0.19 J/m² behind: electron barrier −0.21 eV, hole barrier 1.60 eV, dipole −0.65 eV and work of separation 1.64 J/m², with a bare work function of 3.92 eV for Hf₃AlN and Al–Se nearest across (its joined cell's furthest atom, of Cd, moved 2.02 Å; less sure, for charge in r²SCAN's own bands, a negative barrier, a rearranged joined cell and the start of a reaction or of mixing)"], "bonding": "shortest distance across 2.64 Å (Hf–Se, the film's atom first); contacts within 1.17 times their covalent radii and 0.7 Å of both atoms' shortest: Hf–Se 9.8 per nm² at 2.64–2.85 Å, Hf–Cd 8.3 per nm² at 2.92–3.18 Å", "structure": {"cell_A": [[0.0, 6.111, 0.0], [-21.605, 0.0, 0.0], [0.0, 0.0, 50.4]], "symbols": "Cd Se Cd Se Cd Se Cd Se Cd Se Cd Se Cd Se Cd Se Cd Se Cd Se Cd Se Cd Se Cd Se Cd Se Cd Se Cd Se Cd Se Cd Se Cd Se Cd Se Cd Se Cd Se Cd Se Cd Se Cd Se Cd Se Cd Se Cd Se Cd Se Cd Se Cd Se Cd Se Cd Se Cd Se Cd Se Cd Se Cd Se Cd Se Cd Se Cd Se Cd Se Cd Se Cd Se Cd Se Cd Se Cd Se Cd Se Cd Se Cd Se Cd Se Cd Se Cd Se Cd Se Cd Se Cd Se Hf Al Hf N Hf Hf Al Hf N Hf Hf Al Hf N Hf Hf Al Hf N Hf Hf Al Hf N Hf Hf Al Hf N Hf Hf Al Hf N Hf Hf Al Hf N Hf Hf Al Hf N Hf Hf Al Hf N Hf Hf Al Hf N Hf Hf Al Hf N Hf Hf Al Hf N Hf Hf Al Hf N Hf Hf Al Hf N Hf Hf Al Hf N Hf Hf Al Hf N Hf Hf Al Hf N Hf Hf Al Hf N Hf Hf Al Hf N Hf Hf Al Hf N Hf", "substrate_atoms": 110, "positions_from_the_learned_potential_A": [[-17.28, 0.48, 8.38], [-15.12, 1.69, 7.65], [-15.12, 3.07, 9.87], [-17.28, 4.6, 10.04], [-17.28, 0.04, 12.2], [-15.12, 1.57, 12.11], [-15.12, 3.06, 14.31], [-17.28, 4.58, 14.31], [-17.28, 0.0, 16.47], [-15.12, 1.53, 16.47], [-15.12, 3.06, 18.63], [-17.28, 4.58, 18.63], [-17.28, 0.0, 20.79], [-15.12, 1.53, 20.79], [-15.12, 3.06, 22.95], [-17.28, 4.58, 22.95], [-17.36, 0.06, 25.12], [-15.22, 1.72, 25.25], [-15.06, 3.55, 27.17], [-17.24, 5.04, 27.58], [-17.47, 1.12, 29.19], [-14.39, 2.22, 29.68], [-12.96, 0.48, 8.38], [-10.8, 1.69, 7.65], [-10.8, 3.07, 9.87], [-12.96, 4.6, 10.04], [-12.96, 0.04, 12.2], [-10.8, 1.57, 12.11], [-10.8, 3.06, 14.31], [-12.96, 4.58, 14.31], [-12.96, 0.0, 16.47], [-10.8, 1.53, 16.47], [-10.8, 3.06, 18.63], [-12.96, 4.58, 18.63], [-12.96, 0.0, 20.79], [-10.8, 1.53, 20.79], [-10.8, 3.06, 22.95], [-12.96, 4.58, 22.95], [-13.17, 0.03, 25.09], [-10.95, 1.52, 25.13], [-11.08, 3.38, 26.96], [-12.96, 5.07, 27.49], [-10.18, 0.4, 28.65], [-11.04, 3.11, 29.84], [-8.64, 0.48, 8.38], [-6.48, 1.69, 7.65], [-6.48, 3.07, 9.87], [-8.64, 4.6, 10.04], [-8.64, 0.04, 12.2], [-6.48, 1.57, 12.11], [-6.48, 3.06, 14.31], [-8.64, 4.58, 14.31], [-8.64, 0.0, 16.47], [-6.48, 1.53, 16.47], [-6.48, 3.06, 18.63], [-8.64, 4.58, 18.63], [-8.64, 0.0, 20.79], [-6.48, 1.53, 20.79], [-6.48, 3.06, 22.95], [-8.64, 4.58, 22.95], [-8.76, 0.1, 25.02], [-6.46, 1.29, 24.86], [-6.32, 2.66, 27.01], [-8.57, 4.19, 26.67], [-8.1, 4.31, 29.19], [-7.41, 1.45, 29.08], [-4.32, 0.48, 8.38], [-2.15, 1.69, 7.65], [-2.16, 3.07, 9.87], [-4.32, 4.6, 10.04], [-4.32, 0.04, 12.2], [-2.16, 1.57, 12.11], [-2.16, 3.06, 14.31], [-4.32, 4.58, 14.31], [-4.32, 0.0, 16.47], [-2.16, 1.53, 16.47], [-2.16, 3.06, 18.63], [-4.32, 4.58, 18.63], [-4.32, 0.0, 20.79], [-2.16, 1.53, 20.79], [-2.16, 3.06, 22.95], [-4.32, 4.58, 22.95], [-4.24, 6.08, 25.06], [-2.01, 1.26, 24.87], [-2.01, 2.88, 26.84], [-4.27, 4.27, 26.96], [-4.87, 4.85, 29.38], [-2.64, 1.44, 29.02], [-21.6, 0.48, 8.38], [-19.44, 1.69, 7.65], [-19.44, 3.07, 9.87], [-21.6, 4.6, 10.04], [-21.6, 0.04, 12.2], [-19.44, 1.57, 12.11], [-19.44, 3.06, 14.31], [0.0, 4.58, 14.31], [0.0, 0.0, 16.47], [-19.44, 1.53, 16.47], [-19.44, 3.06, 18.63], [0.0, 4.58, 18.63], [0.0, 0.0, 20.79], [-19.44, 1.53, 20.79], [-19.44, 3.06, 22.95], [0.0, 4.58, 22.95], [-21.32, 6.0, 25.19], [-19.42, 1.71, 25.33], [-19.19, 3.07, 27.83], [-21.57, 4.37, 27.31], [-1.51, 5.12, 29.33], [-20.5, 0.55, 29.73], [-2.59, 2.06, 42.56], [-3.49, 5.38, 42.75], [-1.57, 4.43, 40.82], [-21.23, 3.4, 40.43], [-3.86, 0.65, 40.09], [-2.84, 3.0, 38.26], [-1.92, 5.73, 38.25], [-3.86, 0.66, 36.43], [-21.24, 3.42, 36.06], [-1.57, 4.44, 35.67], [-2.56, 2.02, 33.93], [-3.54, 5.47, 33.88], [-1.58, 4.37, 32.16], [-21.24, 3.37, 31.65], [-3.82, 0.73, 31.33], [-5.68, 1.18, 42.56], [-6.58, 4.51, 42.75], [-4.66, 3.56, 40.82], [-2.71, 2.53, 40.43], [-6.95, 5.89, 40.09], [-5.92, 2.12, 38.26], [-5.0, 4.86, 38.25], [-6.95, 5.9, 36.43], [-2.72, 2.54, 36.06], [-4.67, 3.55, 35.67], [-5.71, 1.21, 33.89], [-6.66, 4.54, 33.8], [-4.64, 3.54, 32.09], [-2.72, 2.58, 31.85], [-6.91, 5.97, 31.31], [-8.77, 0.31, 42.56], [-9.67, 3.64, 42.75], [-7.75, 2.68, 40.82], [-5.8, 1.65, 40.43], [-10.03, 5.02, 40.09], [-9.01, 1.25, 38.26], [-8.09, 3.98, 38.25], [-10.04, 5.03, 36.43], [-5.8, 1.67, 36.06], [-7.74, 2.68, 35.73], [-8.75, 0.39, 33.89], [-9.59, 3.67, 33.78], [-7.69, 2.64, 31.68], [-5.71, 1.68, 31.73], [-10.04, 5.08, 31.34], [-11.85, 5.55, 42.56], [-12.75, 2.76, 42.75], [-10.83, 1.81, 40.82], [-8.89, 0.78, 40.43], [-13.12, 4.14, 40.09], [-12.1, 0.38, 38.26], [-11.17, 3.11, 38.25], [-13.12, 4.16, 36.43], [-8.89, 0.8, 36.06], [-10.84, 1.81, 35.66], [-11.85, 5.5, 33.89], [-12.81, 2.79, 33.78], [-10.82, 1.71, 32.07], [-8.89, 0.78, 31.73], [-13.14, 4.12, 31.25], [-14.94, 4.68, 42.56], [-15.84, 1.89, 42.75], [-13.92, 0.94, 40.82], [-11.97, 6.02, 40.43], [-16.21, 3.27, 40.09], [-15.18, 5.62, 38.26], [-14.26, 2.24, 38.25], [-16.21, 3.28, 36.43], [-11.98, 6.04, 36.06], [-13.92, 0.93, 35.69], [-14.94, 4.68, 33.87], [-15.83, 1.93, 33.79], [-13.91, 0.81, 31.96], [-11.99, 5.98, 31.65], [-16.25, 3.25, 31.28], [-18.03, 3.8, 42.56], [-18.92, 1.02, 42.75], [-17.01, 0.06, 40.82], [-15.06, 5.15, 40.43], [-19.29, 2.4, 40.09], [-18.27, 4.74, 38.26], [-17.35, 1.37, 38.25], [-19.3, 2.41, 36.43], [-15.06, 5.16, 36.06], [-17.01, 0.06, 35.67], [-18.03, 3.79, 33.88], [-18.96, 1.04, 33.79], [-16.99, 6.07, 32.05], [-15.08, 5.09, 31.6], [-19.29, 2.4, 31.27], [-21.11, 2.93, 42.56], [-0.41, 0.15, 42.75], [-20.09, 5.3, 40.82], [-18.15, 4.27, 40.43], [-0.77, 1.52, 40.09], [-21.36, 3.87, 38.26], [-20.43, 0.49, 38.25], [-0.78, 1.54, 36.43], [-18.15, 4.29, 36.06], [-20.09, 5.3, 35.7], [-21.09, 2.95, 33.89], [-0.36, 0.23, 33.8], [-20.07, 5.21, 31.94], [-18.15, 4.25, 31.6], [-0.83, 1.64, 31.2]], "relaxed_positions_A": [[-17.28, 0.48, 8.38], [-15.12, 1.69, 7.65], [-15.12, 3.07, 9.87], [-17.28, 4.6, 10.04], [-17.28, 0.04, 12.2], [-15.12, 1.57, 12.11], [-15.12, 3.06, 14.31], [-17.28, 4.58, 14.31], [-17.28, 0.0, 16.47], [-15.12, 1.53, 16.47], [-15.12, 3.06, 18.63], [-17.28, 4.58, 18.63], [-17.28, 0.0, 20.79], [-15.12, 1.53, 20.79], [-15.12, 3.06, 22.95], [-17.28, 4.58, 22.95], [-17.36, 0.07, 25.13], [-15.22, 1.73, 25.24], [-15.09, 3.52, 27.23], [-17.23, 5.08, 27.59], [-17.47, 1.13, 29.25], [-14.4, 2.19, 29.7], [-12.96, 0.48, 8.38], [-10.8, 1.69, 7.65], [-10.8, 3.07, 9.87], [-12.96, 4.6, 10.04], [-12.96, 0.04, 12.2], [-10.8, 1.57, 12.11], [-10.8, 3.06, 14.31], [-12.96, 4.58, 14.31], [-12.96, 0.0, 16.47], [-10.8, 1.53, 16.47], [-10.8, 3.06, 18.63], [-12.96, 4.58, 18.63], [-12.96, 0.0, 20.79], [-10.8, 1.53, 20.79], [-10.8, 3.06, 22.95], [-12.96, 4.58, 22.95], [-13.18, 0.05, 25.08], [-10.95, 1.53, 25.13], [-11.08, 3.44, 26.94], [-12.99, 5.08, 27.46], [-10.22, 0.43, 28.73], [-11.06, 3.16, 29.82], [-8.64, 0.48, 8.38], [-6.48, 1.69, 7.65], [-6.48, 3.07, 9.87], [-8.64, 4.6, 10.04], [-8.64, 0.04, 12.2], [-6.48, 1.57, 12.11], [-6.48, 3.06, 14.31], [-8.64, 4.58, 14.31], [-8.64, 0.0, 16.47], [-6.48, 1.53, 16.47], [-6.48, 3.06, 18.63], [-8.64, 4.58, 18.63], [-8.64, 0.0, 20.79], [-6.48, 1.53, 20.79], [-6.48, 3.06, 22.95], [-8.64, 4.58, 22.95], [-8.76, 0.1, 25.05], [-6.44, 1.28, 24.85], [-6.3, 2.63, 27.03], [-8.55, 4.17, 26.66], [-8.12, 4.36, 29.21], [-7.43, 1.47, 29.09], [-4.32, 0.48, 8.38], [-2.15, 1.69, 7.65], [-2.16, 3.07, 9.87], [-4.32, 4.6, 10.04], [-4.32, 0.04, 12.2], [-2.16, 1.57, 12.11], [-2.16, 3.06, 14.31], [-4.32, 4.58, 14.31], [-4.32, 0.0, 16.47], [-2.16, 1.53, 16.47], [-2.16, 3.06, 18.63], [-4.32, 4.58, 18.63], [-4.32, 0.0, 20.79], [-2.16, 1.53, 20.79], [-2.16, 3.06, 22.95], [-4.32, 4.58, 22.95], [-4.24, 6.04, 25.1], [-2.01, 1.24, 24.86], [-1.95, 2.83, 26.86], [-4.24, 4.24, 26.99], [-4.91, 4.89, 29.39], [-2.65, 1.37, 28.99], [-21.6, 0.48, 8.38], [-19.44, 1.69, 7.65], [-19.44, 3.07, 9.87], [-21.6, 4.6, 10.04], [-21.6, 0.04, 12.2], [-19.44, 1.57, 12.11], [-19.44, 3.06, 14.31], [0.0, 4.58, 14.31], [0.0, 0.0, 16.47], [-19.44, 1.53, 16.47], [-19.44, 3.06, 18.63], [0.0, 4.58, 18.63], [0.0, 0.0, 20.79], [-19.44, 1.53, 20.79], [-19.44, 3.06, 22.95], [0.0, 4.58, 22.95], [-21.32, 6.0, 25.21], [-19.42, 1.71, 25.3], [-19.15, 3.06, 27.86], [-21.54, 4.36, 27.31], [-1.55, 5.03, 29.37], [-20.53, 0.53, 29.74], [-2.59, 2.05, 42.57], [-3.49, 5.38, 42.77], [-1.57, 4.42, 40.83], [-21.23, 3.39, 40.44], [-3.86, 0.65, 40.1], [-2.83, 2.99, 38.28], [-1.91, 5.73, 38.26], [-3.86, 0.66, 36.44], [-21.23, 3.41, 36.07], [-1.57, 4.44, 35.67], [-2.53, 1.98, 33.95], [-3.53, 5.48, 33.89], [-1.58, 4.36, 32.21], [-21.22, 3.4, 31.66], [-3.79, 0.72, 31.32], [-5.68, 1.18, 42.57], [-6.57, 4.5, 42.77], [-4.66, 3.55, 40.83], [-2.71, 2.52, 40.44], [-6.94, 5.88, 40.1], [-5.92, 2.12, 38.28], [-5.0, 4.85, 38.26], [-6.95, 5.9, 36.44], [-2.71, 2.54, 36.07], [-4.66, 3.55, 35.67], [-5.7, 1.15, 33.9], [-6.66, 4.52, 33.82], [-4.63, 3.52, 32.14], [-2.74, 2.58, 31.83], [-6.92, 5.94, 31.35], [-8.76, 0.31, 42.57], [-9.66, 3.63, 42.77], [-7.74, 2.68, 40.83], [-5.8, 1.65, 40.44], [-10.03, 5.01, 40.1], [-9.01, 1.25, 38.28], [-8.08, 3.98, 38.26], [-10.03, 5.02, 36.44], [-5.8, 1.67, 36.07], [-7.74, 2.66, 35.73], [-8.72, 0.35, 33.88], [-9.6, 3.65, 33.78], [-7.66, 2.62, 31.66], [-5.68, 1.66, 31.74], [-10.06, 5.07, 31.34], [-11.85, 5.54, 42.57], [-12.75, 2.76, 42.77], [-10.83, 1.8, 40.83], [-8.88, 0.78, 40.44], [-13.12, 4.14, 40.1], [-12.09, 0.37, 38.28], [-11.17, 3.11, 38.26], [-13.12, 4.15, 36.44], [-8.89, 0.79, 36.07], [-10.83, 1.81, 35.67], [-11.85, 5.46, 33.89], [-12.78, 2.78, 33.79], [-10.82, 1.72, 32.01], [-8.89, 0.79, 31.73], [-13.15, 4.14, 31.26], [-14.94, 4.67, 42.57], [-15.83, 1.89, 42.77], [-13.92, 0.93, 40.83], [-11.97, 6.01, 40.44], [-16.2, 3.26, 40.1], [-15.18, 5.61, 38.28], [-14.26, 2.23, 38.26], [-16.2, 3.28, 36.44], [-11.97, 6.03, 36.07], [-13.92, 0.92, 35.68], [-14.92, 4.61, 33.88], [-15.86, 1.93, 33.82], [-13.92, 0.83, 32.02], [-12.0, 5.99, 31.67], [-16.25, 3.25, 31.28], [-18.02, 3.8, 42.57], [-18.92, 1.01, 42.77], [-17.0, 0.06, 40.83], [-15.06, 5.14, 40.44], [-19.29, 2.39, 40.1], [-18.26, 4.74, 38.28], [-17.34, 1.36, 38.26], [-19.29, 2.41, 36.44], [-15.06, 5.16, 36.07], [-17.0, 0.06, 35.68], [-18.02, 3.76, 33.89], [-18.95, 1.05, 33.81], [-16.99, 6.06, 32.09], [-15.09, 5.1, 31.62], [-19.3, 2.41, 31.27], [-21.11, 2.92, 42.57], [-0.4, 0.14, 42.77], [-20.09, 5.3, 40.83], [-18.14, 4.27, 40.44], [-0.77, 1.52, 40.1], [-21.35, 3.86, 38.28], [-20.43, 0.49, 38.26], [-0.77, 1.53, 36.44], [-18.15, 4.29, 36.07], [-20.08, 5.29, 35.69], [-21.09, 2.9, 33.89], [-0.36, 0.22, 33.81], [-20.07, 5.24, 31.94], [-18.15, 4.24, 31.63], [-0.83, 1.68, 31.17]], "largest_force_eV_per_A": 0.031}, "notes_on_the_results": {"warnings": ["The Fermi level has reached r²SCAN's own conduction band, whose carriers hold it back, so the barriers are less sure. The edges are read just behind the relaxed atoms.", "A negative barrier's size isn't reliable, since the edges were corrected after the charge had settled, and the k-mesh misses the band's extremum. It means that there is little or no barrier, and that the other is about the gap.", "The joined cell has rearranged, moving an atom of Cd in CdSe by 2.9 Å, and another search could end elsewhere.", "The crystals have begun to react or mix, and the values include that. These atoms have lost at least half of their shortest bonds to their own crystal, and are bonded to the other: 1 Cd of CdSe (from Se to Hf)."]}, "run_times": ["structure search with the learned potential PET-MAD and D3 (215 atoms): 315 s on 16 vCPUs (Intel Xeon).", "r²SCAN+rVV10 potentials and edges of a bulk crystal in our DFT code (2 atoms): 6 s on 16 vCPUs (Intel Xeon).", "HSE06 band edges of a bulk crystal in our DFT code (2 atoms): 11 s on 16 vCPUs (Intel Xeon).", "r²SCAN+rVV10 relaxation of a slab in our DFT code, 2 runs (215 atoms): 1,163 to 1,393 s each on 60 vCPUs (AMD EPYC).", "r²SCAN+rVV10 single point of a slab in our DFT code, 2 runs (215 atoms): 576 to 714 s each on 60 vCPUs (AMD EPYC, Intel Xeon).", "r²SCAN+rVV10 relaxation of a slab in our DFT code, 3 runs (105 to 110 atoms): 118 to 420 s each on 16 vCPUs (AMD EPYC).", "r²SCAN+rVV10 single point of a slab in our DFT code, 3 runs (105 to 110 atoms): 184 to 213 s each on 16 vCPUs (AMD EPYC)."]}